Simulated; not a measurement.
{"material": "Pnma YCuS₂(100) on I-42d AgAlTe₂(103)", "family": "junctions of semiconductors and insulators", "design": {"substrate": "AgAlTe2", "film": "YCuS2", "fit": 1}, "method": "One abrupt interface between two stoichiometric slabs in vacuum, at 0 K, with the film strained to the substrate. Indices are on the axes of each space group's standard setting. Each crystal was relaxed beforehand in r²SCAN+rVV10 in VASP. The learned potential PET-MAD ranked its faces and endings, and with D3 chose the arrangement, and but for magnetic metals and some other magnets set the film's thinning and inner displacements and each slab's far face, which DFT holds as they are. r²SCAN+rVV10 in our DFT code (PAW, 480 eV, dipole correction) relaxed up to 6 Å on each side of the interface, and the same atoms of each slab alone, for up to three pairs of endings. The values are those of the pair with the highest work of separation less the cost of its two cuts, which is the potential's less what the bare slabs gain in DFT. Band edges are those of the unstrained bulk crystals in HSE06, plus any spin–orbit shift from r²SCAN in VASP, lined up by the atoms' potentials in each slab's middle, and followed to the interface along any field there.", "check_against_measurements": {"summary": "The valence offsets were compared with published measurements on 103 pairs, whatever face was measured, and the conduction offsets on 40, many of them derived from measured gaps. They were 0.91 and 0.93 eV off (root mean square). Half of the valence offsets were within 0.38 eV, but 19 missed by over 1 eV, and the worst by 3.9 eV. Sorted afterwards, those with a face that is said to be made neutral by a partly filled plane, or with a warning of a field, did no better than predicting no change, and those with a gap of over 6 eV were about 1.2 eV off. The work and the dipole are unchecked. About a fifth of the library was added after this comparison: most of its magnets, ordered alloys and semimetals, every crystal of over 24 atoms, and those with Pr, Nd or a noble gas.", "properties": {"valence offset": {"bar": "missed, with a mean error in a change of 0.92 eV, against a bar of 0.35 and 1.76 for predicting no change", "least_change_taken_as_resolved": "0.95 eV"}, "conduction offset": {"bar": "missed, with a mean error in a change of 0.70 eV, against a bar of 0.35 and 1.42 for predicting no change", "least_change_taken_as_resolved": "0.95 eV"}}}, "known_limit": "Our DFT code often warns that a k-mesh, which is shifted off Γ, lacks the crystal's symmetry. For 107 bulk crystals with that warning, the HSE06 gaps were within 0.1 eV of VASP's. Its effect on the slabs is untested.", "warnings": ["Nothing tests how far the two crystals would react in time, or whether this interface could be grown. Other faces, endings or oxygen contents can give very different values."], "caution": "Some of these results are doubtful; see the notes after them.", "substrate": {"formula": "AgAlTe2", "space_group": "I-42d", "lattice_lengths_A": [6.338, 6.338, 12.03], "face": "(103)", "cells_in_the_ending": 1, "outer_planes_before_relaxing": "Te, Al at 0.5 Å, Te at 0.9 Å, Al at 1.3 Å", "on_the_relaxed_bare_face": "each element's outermost atom lies at a depth of 0.0 Å for Te, 1.4 Å for Al and 2.3 Å for Ag", "hse06_gap_eV": 1.96, "r2scan_rvv10_gap_without_spin_orbit_coupling_eV": 1.71, "spin_orbit_coupling_included": true, "bare_ionisation_energy_eV": 6.0, "bare_electron_affinity_eV": 4.04}, "film": {"formula": "YCuS2", "space_group": "Pnma", "lattice_lengths_A": [13.398, 3.93, 6.229], "face": "(100)", "cells_in_the_ending": 1, "outer_planes_before_relaxing": "S, Y at 0.9 Å, CuS at 2.2 Å", "on_the_relaxed_bare_face": "each element's outermost atom lies at a depth of 0.0 Å for S, 1.1 Å for Y and 2.1 Å for Cu", "note": "The lattice lengths are the unstrained crystal's, and the bare levels the strained film's.", "hse06_gap_eV": 2.65, "r2scan_rvv10_gap_without_spin_orbit_coupling_eV": 1.89, "spin_orbit_coupling_included": true, "bare_ionisation_energy_eV": 6.23, "bare_electron_affinity_eV": 3.58}, "fit": "6 cells of YCuS₂(100) on 2 of AgAlTe₂(103), with [010] along [3-1-1], in 142.6 Å² and 240 atoms; the film is strained by +0.5% and −3.4% in the plane and +1.7% along its normal", "values": {"valence_offset_eV": -0.9, "conduction_offset_eV": -0.22, "work_of_separation_J_per_m2": 0.76, "shortest_distance_across_A": 2.24, "interface_dipole_eV": -0.67, "alignment": "staggered (type II), with the lower conduction edge in YCuS₂ and the higher valence edge in AgAlTe₂"}, "standard_errors": {}, "definitions": {"valence_offset_eV": "The film's valence edge less the substrate's.", "conduction_offset_eV": "The film's conduction edge less the substrate's.", "work_of_separation_J_per_m2": "The energy to part the interface into two relaxed slabs, with the film still strained.", "shortest_distance_across_A": "The shortest distance between an atom of the substrate and one of the film.", "interface_dipole_eV": "How far joining raises the film's levels against the substrate's, from where a common vacuum level puts them."}, "search": ["the learned potential PET-MAD, with D3's dispersion, relaxed 32 placings of 2 pairs of endings, and has a work of separation of 0.79 J/m² for this one", "AgAlTe₂ ends, before relaxing and in one cell of its face, in Te, Al at 0.5 Å, Te at 0.9 Å, Al at 1.3 Å", "YCuS₂ ends, before relaxing and in one cell of its face, in S, Y at 0.9 Å, CuS at 2.2 Å"], "other_endings": ["in the same DFT with AgAlTe₂ ending in Ag, Te at 0.4 Å, Ag at 0.8 Å, Te at 1.2 Å, which ranks 0.23 J/m² behind: valence offset −0.36 eV, conduction offset +0.33 eV, dipole +0.20 eV and work of separation 0.53 J/m², with a bare ionisation energy of 5.67 eV for AgAlTe₂ and S–Ag nearest across (its joined cell's furthest atom, of Ag, moved 1.24 Å; less sure, for a rearranged joined cell and a rearranged bare slab)"], "bonding": "shortest distance across 2.24 Å (S–Al, the film's atom first); contacts within 1.17 times their covalent radii and 0.7 Å of both atoms' shortest: S–Al 2.8 per nm² at 2.24–2.35 Å, Y–Te 4.2 per nm² at 2.93–3.52 Å", "structure": {"cell_A": [[3.169, 11.25, 0.0], [-12.676, 0.0, 0.0], [0.0, 0.0, 53.76]], "symbols": "Ag Te Ag Te Al Te Al Te Ag Te Ag Te Al Te Al Te Ag Te Ag Te Al Te Al Te Ag Te Ag Te Al Te Al Te Ag Te Ag Te Al Te Al Te Ag Te Ag Te Al Te Al Te Ag Te Ag Te Al Te Al Te Ag Te Ag Te Al Te Al Te Ag Te Ag Te Al Te Al Te Ag Te Ag Te Al Te Al Te Ag Te Ag Te Al Te Al Te Ag Te Ag Te Al Te Al Te S Y Cu S S Cu Y S S Y Cu S S Cu Y S S Y Cu S S Cu Y S S Y Cu S S Cu Y S S Y Cu S S Cu Y S S Y Cu S S Cu Y S S Y Cu S S Cu Y S S Y Cu S S Cu Y S S Y Cu S S Cu Y S S Y Cu S S Cu Y S S Y Cu S S Cu Y S S Y Cu S S Cu Y S S Y Cu S S Cu Y S S Y Cu S S Cu Y S S Y Cu S S Cu Y S S Y Cu S S Cu Y S S Y Cu S S Cu Y S S Y Cu S S Cu Y S", "substrate_atoms": 96, "positions_from_the_learned_potential_A": [[-3.45, 10.66, 8.01], [-5.31, 9.08, 7.03], [-3.81, 7.13, 8.32], [-4.84, 4.65, 7.58], [-3.65, 3.05, 9.05], [-4.51, 0.6, 9.1], [-6.26, 9.59, 9.35], [-7.89, 7.55, 9.9], [-5.99, 5.37, 10.0], [-1.66, 3.34, 10.68], [-6.42, 1.05, 11.11], [-4.76, 10.01, 11.48], [-3.12, 8.01, 11.94], [-4.62, 5.9, 12.38], [-3.17, 3.75, 12.8], [-4.75, 1.72, 13.29], [-6.34, 10.72, 13.65], [-8.05, 8.57, 14.07], [-6.34, 6.43, 14.5], [-1.58, 4.18, 14.85], [-6.34, 2.15, 15.34], [-1.46, 0.0, 15.77], [-3.17, 9.11, 16.19], [-4.75, 7.08, 16.68], [-3.17, 4.82, 17.04], [-4.88, 2.68, 17.46], [-3.17, 0.54, 17.88], [-7.92, 9.54, 18.24], [-6.34, 7.5, 18.73], [-7.79, 5.36, 19.15], [-6.34, 3.22, 19.58], [-1.58, 1.18, 20.07], [-3.17, 10.18, 20.43], [-4.88, 8.04, 20.85], [-3.17, 5.89, 21.27], [-4.78, 3.65, 21.56], [-3.38, 1.49, 21.93], [-7.61, 10.63, 22.47], [-6.11, 8.52, 23.12], [-7.88, 6.66, 23.41], [-6.46, 4.31, 23.65], [-2.15, 2.18, 24.03], [-3.72, 10.95, 24.12], [-4.51, 8.53, 25.32], [-2.91, 6.34, 25.64], [-4.9, 4.64, 25.92], [-3.94, 2.22, 25.93], [-5.64, 0.46, 26.43], [2.88, 10.66, 8.01], [1.03, 9.08, 7.03], [-10.14, 7.13, 8.32], [-11.18, 4.65, 7.58], [-9.99, 3.05, 9.05], [-10.84, 0.6, 9.1], [0.07, 9.59, 9.35], [-1.55, 7.55, 9.9], [0.35, 5.37, 10.0], [-8.0, 3.34, 10.68], [-0.09, 1.05, 11.11], [1.58, 10.01, 11.48], [-9.46, 8.01, 11.94], [-10.96, 5.9, 12.38], [-9.51, 3.75, 12.8], [-11.09, 1.72, 13.29], [0.0, 10.72, 13.65], [-1.71, 8.57, 14.07], [0.0, 6.43, 14.5], [-7.92, 4.18, 14.85], [0.0, 2.15, 15.34], [-7.79, 0.0, 15.77], [-9.51, 9.11, 16.19], [1.58, 7.08, 16.68], [-9.51, 4.82, 17.04], [-11.22, 2.68, 17.46], [-9.51, 0.54, 17.88], [-1.58, 9.54, 18.24], [0.0, 7.5, 18.73], [-1.46, 5.36, 19.15], [0.0, 3.22, 19.58], [-7.92, 1.18, 20.07], [-9.51, 10.18, 20.43], [1.46, 8.04, 20.85], [-9.51, 5.89, 21.27], [-11.17, 3.67, 21.66], [-9.58, 1.65, 22.01], [-1.45, 10.52, 22.53], [0.15, 8.51, 23.16], [-1.4, 6.34, 23.49], [0.1, 3.95, 24.1], [-8.2, 2.24, 24.09], [-0.07, 0.25, 24.14], [1.87, 9.3, 25.17], [-9.05, 7.36, 25.62], [-10.9, 5.62, 25.92], [-9.78, 3.26, 25.92], [-11.91, 1.97, 26.18], [-4.07, 8.33, 46.73], [0.99, 8.69, 45.65], [-3.28, 8.08, 44.61], [-1.11, 7.28, 44.44], [-3.49, 10.18, 43.37], [-1.32, 9.38, 43.3], [-5.46, 8.72, 42.1], [-0.59, 9.13, 41.16], [-4.02, 8.2, 39.89], [-2.02, 9.66, 38.94], [-4.79, 8.47, 37.77], [-1.16, 7.35, 37.62], [-3.51, 10.1, 36.62], [0.12, 9.0, 36.47], [-2.65, 7.8, 35.3], [-0.66, 9.26, 34.34], [-4.09, 8.32, 33.08], [0.77, 8.73, 32.15], [-3.32, 8.04, 30.97], [-1.15, 7.22, 30.85], [-3.56, 10.1, 29.84], [-1.38, 9.31, 29.73], [-5.58, 8.83, 28.4], [-0.73, 8.96, 27.61], [2.8, 10.2, 46.73], [-4.82, 10.56, 45.65], [-9.09, 9.96, 44.61], [-6.92, 9.15, 44.44], [0.21, 0.8, 43.37], [-10.3, 0.0, 43.3], [1.4, 10.6, 42.1], [-6.4, 11.01, 41.16], [-9.83, 10.07, 39.89], [-11.0, 0.28, 38.94], [2.08, 10.35, 37.77], [-6.97, 9.23, 37.62], [0.18, 0.73, 36.62], [-5.69, 10.87, 36.47], [-8.46, 9.67, 35.3], [-6.47, 11.13, 34.34], [2.77, 10.19, 33.08], [-5.05, 10.6, 32.14], [-9.12, 9.97, 30.96], [-6.97, 9.13, 30.76], [0.1, 0.76, 29.78], [-10.36, 0.04, 29.64], [1.19, 10.48, 28.42], [-6.39, 11.08, 27.54], [-5.12, 4.58, 46.73], [-0.07, 4.94, 45.65], [-4.34, 4.33, 44.61], [-2.16, 3.53, 44.44], [-4.54, 6.43, 43.37], [-2.38, 5.63, 43.3], [-6.52, 4.97, 42.1], [-1.64, 5.38, 41.16], [-5.08, 4.45, 39.89], [-3.08, 5.91, 38.94], [-5.85, 4.72, 37.77], [-2.22, 3.6, 37.62], [-4.57, 6.35, 36.62], [-0.94, 5.25, 36.47], [-3.71, 4.05, 35.3], [-1.71, 5.51, 34.34], [-5.15, 4.57, 33.08], [-0.28, 4.98, 32.17], [-4.38, 4.38, 30.94], [-2.2, 3.57, 30.82], [-4.61, 6.49, 29.76], [-2.46, 5.63, 29.61], [-6.52, 5.01, 28.58], [-1.73, 5.46, 27.46], [1.74, 6.45, 46.73], [-5.88, 6.81, 45.65], [-10.15, 6.21, 44.61], [-7.97, 5.4, 44.44], [2.32, 8.3, 43.37], [-8.19, 7.5, 43.3], [0.35, 6.85, 42.1], [-7.45, 7.26, 41.16], [-10.89, 6.32, 39.89], [-8.89, 7.78, 38.94], [1.02, 6.6, 37.77], [-8.03, 5.48, 37.62], [2.3, 8.23, 36.62], [-6.75, 7.12, 36.47], [-9.52, 5.92, 35.3], [-7.52, 7.38, 34.34], [1.72, 6.44, 33.08], [-6.08, 6.87, 32.15], [-10.19, 6.22, 30.96], [-8.02, 5.43, 30.82], [2.25, 8.32, 29.78], [-8.28, 7.51, 29.61], [0.33, 6.81, 28.55], [-7.62, 7.29, 27.44], [-6.18, 0.83, 46.73], [-1.13, 1.19, 45.65], [-5.39, 0.58, 44.61], [-0.05, 11.03, 44.44], [-5.6, 2.68, 43.37], [-3.43, 1.88, 43.3], [-7.58, 1.22, 42.1], [-2.7, 1.63, 41.16], [-6.13, 0.7, 39.89], [-4.13, 2.16, 38.94], [-6.9, 0.97, 37.77], [-0.11, 11.1, 37.62], [-5.62, 2.6, 36.62], [-1.99, 1.5, 36.47], [-4.76, 0.3, 35.3], [-2.77, 1.76, 34.34], [-6.2, 0.82, 33.08], [-1.33, 1.23, 32.13], [-5.43, 0.55, 30.97], [-0.09, 11.0, 30.78], [-5.66, 2.72, 29.84], [-3.5, 1.9, 29.78], [-7.55, 1.12, 28.59], [-2.63, 1.7, 27.69], [0.69, 2.7, 46.73], [-6.94, 3.06, 45.65], [-11.2, 2.46, 44.61], [-9.03, 1.66, 44.44], [1.27, 4.55, 43.37], [-9.24, 3.75, 43.3], [-0.71, 3.1, 42.1], [-8.51, 3.51, 41.16], [-11.94, 2.57, 39.89], [-9.94, 4.03, 38.94], [-0.04, 2.85, 37.77], [-9.09, 1.73, 37.62], [1.24, 4.48, 36.62], [-7.8, 3.37, 36.47], [-10.57, 2.17, 35.3], [-8.58, 3.63, 34.34], [0.66, 2.69, 33.08], [-7.14, 3.11, 32.16], [-11.27, 2.38, 30.95], [-9.08, 1.65, 30.88], [1.24, 4.54, 29.86], [-9.27, 3.72, 29.76], [-0.64, 3.14, 28.57], [-8.42, 3.47, 27.67]], "relaxed_positions_A": [[-3.45, 10.66, 8.01], [-5.31, 9.08, 7.03], [-3.81, 7.13, 8.32], [-4.84, 4.65, 7.58], [-3.65, 3.05, 9.05], [-4.51, 0.6, 9.1], [-6.26, 9.59, 9.35], [-7.89, 7.55, 9.9], [-5.99, 5.37, 10.0], [-1.66, 3.34, 10.68], [-6.42, 1.05, 11.11], [-4.76, 10.01, 11.48], [-3.12, 8.01, 11.94], [-4.62, 5.9, 12.38], [-3.17, 3.75, 12.8], [-4.75, 1.72, 13.29], [-6.34, 10.72, 13.65], [-8.05, 8.57, 14.07], [-6.34, 6.43, 14.5], [-1.58, 4.18, 14.85], [-6.34, 2.15, 15.34], [-1.46, 0.0, 15.77], [-3.17, 9.11, 16.19], [-4.75, 7.08, 16.68], [-3.17, 4.82, 17.04], [-4.88, 2.68, 17.46], [-3.17, 0.54, 17.88], [-7.92, 9.54, 18.24], [-6.34, 7.5, 18.73], [-7.79, 5.36, 19.15], [-6.34, 3.22, 19.58], [-1.58, 1.18, 20.07], [-3.17, 10.18, 20.43], [-4.88, 8.04, 20.85], [-3.17, 5.89, 21.27], [-4.79, 3.65, 21.57], [-3.39, 1.48, 21.94], [-7.62, 10.64, 22.47], [-6.12, 8.52, 23.12], [-7.89, 6.66, 23.43], [-6.46, 4.31, 23.67], [-2.17, 2.21, 24.03], [-3.72, 10.93, 24.13], [-4.51, 8.51, 25.32], [-2.9, 6.33, 25.63], [-4.89, 4.63, 25.93], [-3.94, 2.2, 25.94], [-5.68, 0.5, 26.45], [2.88, 10.66, 8.01], [1.03, 9.08, 7.03], [-10.14, 7.13, 8.32], [-11.18, 4.65, 7.58], [-9.99, 3.05, 9.05], [-10.84, 0.6, 9.1], [0.07, 9.59, 9.35], [-1.55, 7.55, 9.9], [0.35, 5.37, 10.0], [-8.0, 3.34, 10.68], [-0.09, 1.05, 11.11], [1.58, 10.01, 11.48], [-9.46, 8.01, 11.94], [-10.96, 5.9, 12.38], [-9.51, 3.75, 12.8], [-11.09, 1.72, 13.29], [0.0, 10.72, 13.65], [-1.71, 8.57, 14.07], [0.0, 6.43, 14.5], [-7.92, 4.18, 14.85], [0.0, 2.15, 15.34], [-7.79, 0.0, 15.77], [-9.51, 9.11, 16.19], [1.58, 7.08, 16.68], [-9.51, 4.82, 17.04], [-11.22, 2.68, 17.46], [-9.51, 0.54, 17.88], [-1.58, 9.54, 18.24], [0.0, 7.5, 18.73], [-1.46, 5.36, 19.15], [0.0, 3.22, 19.58], [-7.92, 1.18, 20.07], [-9.51, 10.18, 20.43], [1.46, 8.04, 20.85], [-9.51, 5.89, 21.27], [-11.17, 3.67, 21.66], [-9.58, 1.66, 22.02], [-1.46, 10.51, 22.54], [0.17, 8.51, 23.17], [-1.39, 6.33, 23.49], [0.13, 3.91, 24.11], [-8.21, 2.23, 24.11], [-0.08, 0.31, 24.11], [1.91, 9.33, 25.17], [-9.05, 7.36, 25.65], [-10.9, 5.63, 25.95], [-9.8, 3.26, 25.92], [-11.91, 1.93, 26.22], [-4.04, 8.33, 46.75], [1.02, 8.69, 45.67], [-3.25, 8.09, 44.63], [-1.08, 7.29, 44.46], [-3.46, 10.18, 43.39], [-1.29, 9.38, 43.33], [-5.44, 8.73, 42.12], [-0.56, 9.14, 41.18], [-3.99, 8.2, 39.91], [-1.99, 9.66, 38.96], [-4.76, 8.48, 37.79], [-1.13, 7.36, 37.64], [-3.48, 10.11, 36.64], [0.15, 9.0, 36.49], [-2.62, 7.8, 35.32], [-0.63, 9.26, 34.36], [-4.06, 8.32, 33.1], [0.8, 8.74, 32.15], [-3.32, 8.06, 30.98], [-1.14, 7.23, 30.87], [-3.54, 10.11, 29.85], [-1.36, 9.31, 29.74], [-5.57, 8.83, 28.41], [-0.7, 9.0, 27.62], [2.83, 10.21, 46.75], [-4.79, 10.57, 45.67], [-9.06, 9.96, 44.63], [-6.89, 9.16, 44.46], [0.24, 0.81, 43.39], [-10.27, 0.01, 43.33], [1.43, 10.6, 42.12], [-6.37, 11.01, 41.18], [-9.8, 10.08, 39.91], [-10.97, 0.29, 38.96], [2.11, 10.35, 37.79], [-6.94, 9.23, 37.64], [0.21, 0.73, 36.64], [-5.66, 10.88, 36.49], [-8.43, 9.68, 35.32], [-6.44, 11.14, 34.36], [2.8, 10.2, 33.1], [-5.01, 10.61, 32.15], [-9.11, 9.98, 30.97], [-6.96, 9.13, 30.79], [0.12, 0.78, 29.81], [-10.35, 0.03, 29.67], [1.24, 10.49, 28.43], [-6.39, 11.07, 27.57], [-5.09, 4.58, 46.75], [-0.04, 4.94, 45.67], [-4.31, 4.34, 44.63], [-2.13, 3.54, 44.46], [-4.51, 6.43, 43.39], [-2.35, 5.63, 43.33], [-6.49, 4.98, 42.12], [-1.62, 5.39, 41.18], [-5.05, 4.45, 39.91], [-3.05, 5.91, 38.96], [-5.82, 4.73, 37.79], [-2.19, 3.61, 37.64], [-4.54, 6.36, 36.64], [-0.91, 5.25, 36.49], [-3.68, 4.05, 35.32], [-1.68, 5.51, 34.36], [-5.12, 4.57, 33.1], [-0.25, 4.98, 32.17], [-4.37, 4.38, 30.96], [-2.19, 3.57, 30.84], [-4.6, 6.48, 29.77], [-2.44, 5.64, 29.65], [-6.52, 5.01, 28.57], [-1.73, 5.48, 27.48], [1.77, 6.46, 46.75], [-5.85, 6.82, 45.67], [-10.12, 6.21, 44.63], [-7.94, 5.41, 44.46], [2.35, 8.31, 43.39], [-8.16, 7.51, 43.33], [0.37, 6.85, 42.12], [-7.43, 7.26, 41.18], [-10.86, 6.33, 39.91], [-8.86, 7.79, 38.96], [1.05, 6.6, 37.79], [-8.0, 5.48, 37.64], [2.33, 8.23, 36.64], [-6.72, 7.13, 36.49], [-9.49, 5.93, 35.32], [-7.49, 7.39, 34.36], [1.75, 6.45, 33.1], [-6.05, 6.87, 32.15], [-10.18, 6.24, 30.96], [-8.0, 5.43, 30.84], [2.28, 8.32, 29.79], [-8.25, 7.49, 29.65], [0.33, 6.84, 28.54], [-7.6, 7.28, 27.46], [-6.15, 0.83, 46.75], [-1.1, 1.19, 45.67], [-5.36, 0.59, 44.63], [-0.02, 11.04, 44.46], [-5.57, 2.68, 43.39], [-3.4, 1.88, 43.33], [-7.55, 1.23, 42.12], [-2.67, 1.64, 41.18], [-6.1, 0.7, 39.91], [-4.11, 2.16, 38.96], [-6.87, 0.98, 37.79], [-0.08, 11.11, 37.64], [-5.6, 2.61, 36.64], [-1.97, 1.5, 36.49], [-4.74, 0.3, 35.32], [-2.74, 1.76, 34.36], [-6.18, 0.82, 33.1], [-1.3, 1.24, 32.14], [-5.42, 0.55, 30.97], [-0.08, 11.01, 30.81], [-5.63, 2.72, 29.85], [-3.48, 1.88, 29.8], [-7.57, 1.14, 28.6], [-2.62, 1.7, 27.7], [0.72, 2.71, 46.75], [-6.91, 3.07, 45.67], [-11.17, 2.46, 44.63], [-9.0, 1.66, 44.46], [1.3, 4.56, 43.39], [-9.21, 3.76, 43.33], [-0.68, 3.1, 42.12], [-8.48, 3.52, 41.18], [-11.91, 2.58, 39.91], [-9.91, 4.04, 38.96], [-0.01, 2.85, 37.79], [-9.06, 1.73, 37.64], [1.27, 4.48, 36.64], [-7.78, 3.38, 36.49], [-10.55, 2.18, 35.32], [-8.55, 3.64, 34.36], [0.69, 2.7, 33.1], [-7.11, 3.11, 32.16], [-11.26, 2.4, 30.95], [-9.07, 1.66, 30.91], [1.26, 4.56, 29.86], [-9.26, 3.73, 29.78], [-0.64, 3.16, 28.54], [-8.43, 3.48, 27.68]], "largest_force_eV_per_A": 0.026}, "notes_on_the_results": {"warnings": ["The joined cell has rearranged, moving an atom of Te in AgAlTe₂ by 1.6 Å, and another search could end elsewhere."]}, "run_times": ["structure search with the learned potential PET-MAD and D3 (240 atoms): 292 s on 16 vCPUs (Intel Xeon).", "r²SCAN+rVV10 potentials and edges of a bulk crystal in our DFT code, 2 runs (8 to 16 atoms): 5 s each on 16 vCPUs (AMD EPYC).", "HSE06 band edges of a bulk crystal in our DFT code, 2 runs (8 to 16 atoms): 10 to 17 s each on 16 vCPUs (AMD EPYC).", "r²SCAN+rVV10 relaxation of a slab in our DFT code, 5 runs (96 to 240 atoms): 174 to 1,221 s each on 16 vCPUs (Intel Xeon).", "r²SCAN+rVV10 single point of a slab in our DFT code, 5 runs (96 to 240 atoms): 99 to 371 s each on 16 vCPUs (AMD EPYC, Intel Xeon)."]}